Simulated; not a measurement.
{"formula": "Rb2HPO3", "space_group": "Pnma", "property": "effective masses", "method": {"name": "r²SCAN without spin–orbit coupling or phonons, as the bare bands' conductivity masses, averaged over each edge's carriers at 300 K", "program": "The DFT code and BoltzTraP2 26.3.1", "known_error": "We have no test on bands as narrow as its holes', whose masses depend strongly on the functional, and whose real carriers often hop as small polarons, while in our tests the electrons' masses of 12 semiconductors were 8% off HSE06's."}, "notes": ["A carrier's mass is the harmonic mean over directions.", "The distance to the next band is the least at one k-point, among the states within 0.1 eV of the edge.", "Coordinates of k are in the reciprocal axes of the conventional cell.", "The remaining notes are on the crystal's structure and ground state.", "The gap in r²SCAN is typically 20 to 30% too narrow, by our tests."], "structure": {"cell": {"a": 7.779, "b": 6.161, "c": 10.543}, "sites": [["Rb", "4c", 0.0122, 0.25, 0.2248], ["Rb", "4c", 0.1634, 0.25, 0.5794], ["H", "4c", 0.0437, 0.25, 0.9414], ["P", "4c", 0.2261, 0.25, 0.9187], ["O", "4c", 0.3082, 0.25, 0.05], ["O", "8d", 0.2391, 0.5433, 0.3442]], "relaxed_in": "r²SCAN", "starting_structure": "a guess, made by putting other elements into another crystal's structure, and relaxing or resizing it with learned potentials"}, "values": {"electron_mass_mₑ": 1.6, "electron_masses_by_direction_mₑ": {"along a": 1.1, "along b": 1.8, "along c": 2.6}, "electron_density_of_states_mass_mₑ": 2.7, "effective_density_of_conduction_states_at_300_K_per_cm3": 1.1e+20, "conduction_bottom_at": "near k = (0.29, 0, 0)", "distance_to_the_next_conduction_band_eV": 0.0, "hole_mass_mₑ": 5.6, "hole_masses_by_direction_mₑ": {"along b": 3.5, "along c": 4.5, "along a": 44}, "hole_density_of_states_mass_mₑ": 6.9, "effective_density_of_valence_states_at_300_K_per_cm3": 4.5e+20, "valence_top_at": "Γ", "distance_to_the_next_valence_band_eV": 0.0}, "ground_state": {"method": "r²SCAN", "program": "dft", "energy_above_hull_meV_per_atom": 0, "magnetic_order": "none"}, "notes_on_the_results": {"notes": ["The valence band comes within 0.02 eV of its top at a point near k = (0.29, 0, 0) too."]}, "run_times": {"this_property": ["r²SCAN single point with band energies, 6 runs (28 atoms, 24 k-points): from 11 s (bands at 30 k-points) to 35 s (bands at 320 k-points) on 16 vCPUs (AMD EPYC), summing to 2.5 min.", "r²SCAN single point with band energies (28 atoms, 24 k-points, bands at 2 k-points): 17 s on 4 vCPUs (AMD EPYC).", "BoltzTraP2, band interpolation and Boltzmann transport (28 atoms, 8 bands, 609 irreducible k-points): 12 s on 4 vCPUs (AMD EPYC).", "Together these used 43 vCPU-minutes."]}}